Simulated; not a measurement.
{"series": "Wet etching by F⁻ with NH₄⁺, with 3 further water molecules: Si–OSiH₃, with OH or F on the centre", "what_changes": "the number of F groups on the centre", "about": "These values are gathered from the members' own records, and the series may have further members that aren't given here. A pair of members is compared in the methods that have both. The methods disagree on it if two put it in opposite orders, each by more than any stated margin, and it's otherwise too close to tell if one is within that margin. Signs are counted likewise. A percentage is null where the mean size is within the margin. Agreement between methods doesn't show that they're right.", "quantities": [{"quantity": "the free-energy barrier at 25 °C, in kJ/mol, as the largest rise from the separate reactants, their complex or an intermediate", "methods_and_checks": ["Each cluster is a free molecule, whose name gives the bond that breaks after a dash, or as atoms 1 and 2 of its SMILES, and one step's rate isn't a film's etch rate. The functionals' values are def2-TZVPD single points by PySCF 2.15.1, in SMD water unless another continuum is named, on B3LYP-D4's structures, which a learned potential proposed, and with B3LYP-D4's vibrations. Any CCSD(T) is Psi4 1.11's DLPNO, with MP2's correction to the basis limit and ωB97M-V's solvation. The separate reactants are the cluster alone, and the etchant with its waters, each at 1 mol/L but for water, which is pure. Every method's barrier is along the path whose top is the lowest found by ωB97M-V, though it may start from a minimum beside that path, and every method's highest free energy is on that same path, which needn't be the lowest by the other methods. These calculations missed their check against measurements. ωB97M-V's barriers are 13 kJ/mol (17%) off on average for molecules in water, and order 49 of 53 clearly different pairs rightly, but its differences are about as far off as the measured ones are large. Against films' etch rates it's 27 kJ/mol (30%) off for Si, Ge and their compounds, and 44 (54%) too low for metals' oxides. It orders only 24 of 35 clear pairs of films rightly, and wrongly makes nitride faster than silica in dilute HF, and Ge slower than Si in H₂O₂.", "The etchant's parts start together, and the cost of bringing them together from a dilute bath is left out."], "members": [{"member": "Si(OH)₃–OSiH₃", "note": "Associative. Its zero leaves out the coming together of F⁻ and NH₄⁺ from a dilute bath, whose free energy is −6 kJ/mol by ωB97M-V at 1 mol/L, from three waters round each.", "ωB97M-V": 71.8, "PBE0-D3(BJ)": 69.8, "r²SCAN-D4": 63.4, "LC-ωPBE-D3(BJ)": 81.3, "ωB97M-V in C-PCM": 64.5}, {"member": "Si(OH)₂F–OSiH₃", "note": "Associative. Its zero leaves out the coming together of F⁻ and NH₄⁺ from a dilute bath, whose free energy is −6 kJ/mol by ωB97M-V at 1 mol/L, from three waters round each.", "ωB97M-V": 74.6, "PBE0-D3(BJ)": 69.9, "r²SCAN-D4": 61.2, "LC-ωPBE-D3(BJ)": 85.1, "ωB97M-V in C-PCM": 62.1}, {"member": "Si(OH)F₂–OSiH₃", "note": "Associative. Its zero leaves out the coming together of F⁻ and NH₄⁺ from a dilute bath, whose free energy is −6 kJ/mol by ωB97M-V at 1 mol/L, from three waters round each. Its record lists a doubt.", "ωB97M-V": 59.9, "PBE0-D3(BJ)": 59.5, "r²SCAN-D4": 45.3, "LC-ωPBE-D3(BJ)": 59.0, "CCSD(T)": 79.2, "ωB97M-V in C-PCM": 68.2}, {"member": "SiF₃–OSiH₃", "note": "Associative. Its zero leaves out the coming together of F⁻ and NH₄⁺ from a dilute bath, whose free energy is −6 kJ/mol by ωB97M-V at 1 mol/L, from three waters round each.", "ωB97M-V": 36.4, "PBE0-D3(BJ)": 35.4, "r²SCAN-D4": 31.1, "LC-ωPBE-D3(BJ)": 39.0, "CCSD(T)": 49.6, "ωB97M-V in C-PCM": 39.0}], "agreement": {"margin": 4.0, "all methods": {"on_each_member's_sign": {"agree": 4, "disagree": 0}, "on_each_pair's_order": {"agree": 3, "disagree": 1, "too_close_to_tell": 2}}, "PBE0-D3(BJ) against ωB97M-V": {"on_each_member's_sign": {"agree": 4, "disagree": 0}, "on_each_pair's_order": {"agree": 5, "disagree": 0, "too_close_to_tell": 1}, "mean_difference": -2.02, "mean_absolute_difference_as_percent_of_the_mean_size": 3.3, "mean_absolute_difference_in_changes_between_members_as_percent_of_their_mean_size": 11.0}, "r²SCAN-D4 against ωB97M-V": {"on_each_member's_sign": {"agree": 4, "disagree": 0}, "on_each_pair's_order": {"agree": 5, "disagree": 0, "too_close_to_tell": 1}, "mean_difference": -10.4, "mean_absolute_difference_as_percent_of_the_mean_size": 17.2, "mean_absolute_difference_in_changes_between_members_as_percent_of_their_mean_size": 26.0}, "LC-ωPBE-D3(BJ) against ωB97M-V": {"on_each_member's_sign": {"agree": 4, "disagree": 0}, "on_each_pair's_order": {"agree": 5, "disagree": 0, "too_close_to_tell": 1}, "mean_difference": 5.43, "mean_absolute_difference_as_percent_of_the_mean_size": 9.7, "mean_absolute_difference_in_changes_between_members_as_percent_of_their_mean_size": 32.5}, "ωB97M-V in C-PCM against ωB97M-V": {"on_each_member's_sign": {"agree": 4, "disagree": 0}, "on_each_pair's_order": {"agree": 3, "disagree": 1, "too_close_to_tell": 2}, "mean_difference": -2.22, "mean_absolute_difference_as_percent_of_the_mean_size": 12.6, "mean_absolute_difference_in_changes_between_members_as_percent_of_their_mean_size": 57.2}, "CCSD(T) against ωB97M-V": {"on_each_member's_sign": {"agree": 2, "disagree": 0}, "on_each_pair's_order": {"agree": 1, "disagree": 0}, "mean_difference": 16.3, "mean_absolute_difference_as_percent_of_the_mean_size": 33.7, "mean_absolute_difference_in_changes_between_members_as_percent_of_their_mean_size": 26.0}}}, {"quantity": "the path's highest free energy above the separate reactants at 25 °C, in kJ/mol", "methods_and_checks": ["Each cluster is a free molecule, whose name gives the bond that breaks after a dash, or as atoms 1 and 2 of its SMILES, and one step's rate isn't a film's etch rate. The functionals' values are def2-TZVPD single points by PySCF 2.15.1, in SMD water unless another continuum is named, on B3LYP-D4's structures, which a learned potential proposed, and with B3LYP-D4's vibrations. Any CCSD(T) is Psi4 1.11's DLPNO, with MP2's correction to the basis limit and ωB97M-V's solvation. The separate reactants are the cluster alone, and the etchant with its waters, each at 1 mol/L but for water, which is pure. Every method's barrier is along the path whose top is the lowest found by ωB97M-V, though it may start from a minimum beside that path, and every method's highest free energy is on that same path, which needn't be the lowest by the other methods. These calculations missed their check against measurements. ωB97M-V's barriers are 13 kJ/mol (17%) off on average for molecules in water, and order 49 of 53 clearly different pairs rightly, but its differences are about as far off as the measured ones are large. Against films' etch rates it's 27 kJ/mol (30%) off for Si, Ge and their compounds, and 44 (54%) too low for metals' oxides. It orders only 24 of 35 clear pairs of films rightly, and wrongly makes nitride faster than silica in dilute HF, and Ge slower than Si in H₂O₂.", "The etchant's parts start together, and the cost of bringing them together from a dilute bath is left out."], "members": [{"member": "Si(OH)₃–OSiH₃", "ωB97M-V": 71.8, "PBE0-D3(BJ)": 69.8, "r²SCAN-D4": 63.4, "LC-ωPBE-D3(BJ)": 81.3, "ωB97M-V in C-PCM": 64.5}, {"member": "Si(OH)₂F–OSiH₃", "ωB97M-V": 74.6, "PBE0-D3(BJ)": 69.9, "r²SCAN-D4": 61.2, "LC-ωPBE-D3(BJ)": 85.1, "ωB97M-V in C-PCM": 62.1}, {"member": "Si(OH)F₂–OSiH₃", "ωB97M-V": 58.1, "PBE0-D3(BJ)": 59.5, "r²SCAN-D4": 41.3, "LC-ωPBE-D3(BJ)": 59.0, "CCSD(T)": 79.2, "ωB97M-V in C-PCM": 60.7}, {"member": "SiF₃–OSiH₃", "ωB97M-V": 35.6, "PBE0-D3(BJ)": 35.4, "r²SCAN-D4": 31.1, "LC-ωPBE-D3(BJ)": 39.0, "CCSD(T)": 40.6, "ωB97M-V in C-PCM": 35.9}], "agreement": {"margin": 4.0, "all methods": {"on_each_member's_sign": {"agree": 4, "disagree": 0}, "on_each_pair's_order": {"agree": 3, "disagree": 0, "too_close_to_tell": 3}}, "PBE0-D3(BJ) against ωB97M-V": {"on_each_member's_sign": {"agree": 4, "disagree": 0}, "on_each_pair's_order": {"agree": 5, "disagree": 0, "too_close_to_tell": 1}, "mean_difference": -1.37, "mean_absolute_difference_as_percent_of_the_mean_size": 3.5, "mean_absolute_difference_in_changes_between_members_as_percent_of_their_mean_size": 15.4}, "r²SCAN-D4 against ωB97M-V": {"on_each_member's_sign": {"agree": 4, "disagree": 0}, "on_each_pair's_order": {"agree": 5, "disagree": 0, "too_close_to_tell": 1}, "mean_difference": -10.8, "mean_absolute_difference_as_percent_of_the_mean_size": 18.0, "mean_absolute_difference_in_changes_between_members_as_percent_of_their_mean_size": 32.1}, "LC-ωPBE-D3(BJ) against ωB97M-V": {"on_each_member's_sign": {"agree": 4, "disagree": 0}, "on_each_pair's_order": {"agree": 5, "disagree": 0, "too_close_to_tell": 1}, "mean_difference": 6.07, "mean_absolute_difference_as_percent_of_the_mean_size": 10.1, "mean_absolute_difference_in_changes_between_members_as_percent_of_their_mean_size": 26.7}, "ωB97M-V in C-PCM against ωB97M-V": {"on_each_member's_sign": {"agree": 4, "disagree": 0}, "on_each_pair's_order": {"agree": 3, "disagree": 0, "too_close_to_tell": 3}, "mean_difference": -4.22, "mean_absolute_difference_as_percent_of_the_mean_size": 9.5, "mean_absolute_difference_in_changes_between_members_as_percent_of_their_mean_size": 40.5}, "CCSD(T) against ωB97M-V": {"on_each_member's_sign": {"agree": 2, "disagree": 0}, "on_each_pair's_order": {"agree": 1, "disagree": 0}, "mean_difference": 13.1, "mean_absolute_difference_as_percent_of_the_mean_size": 27.9, "mean_absolute_difference_in_changes_between_members_as_percent_of_their_mean_size": 71.6}}}]}